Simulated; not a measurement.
{"series": "On chlorides, heavier halides and chlorinated surfaces, a metal atom takes 2 NH₃", "what_changes": "the surface", "about": "These values are gathered from the members' own records, and the series may have further members that aren't given here. A pair of members is compared in the methods that have both. The methods disagree on it if two put it in opposite orders, each by more than any stated margin, and it's otherwise too close to tell if one is within that margin. Signs are counted likewise. A percentage is null where the mean size is within the margin. Agreement between methods doesn't show that they're right.", "quantities": [{"quantity": "the energy to take up the last ligand, in eV"}, {"quantity": "the energy for the atom to leave with its ligands, in eV"}, {"quantity": "the energy of the whole removal from this site, in eV"}, {"quantity": "the energy of the whole removal from the bulk crystal, in eV", "methods_and_checks": ["A model of a step in thermal atomic layer etching. Materials and reagents are varied systematically, so this pair needn't be a known or workable etch. Each value is the energy of its equation's right side less the left, so a large positive one is a very unfavourable step. What isn't in square brackets is a gas. Each gas is the one written molecule, though some would condense or form dimers, as those of Al and Ga do strongly. Plane-wave PAW DFT, with no zero-point terms. Learned potentials proposed the structures, r²SCAN+rVV10 converged them, and any other method is a single point on those. RPBE has no dispersion term, so can put a state that dispersion binds, as it does a large adsorbed molecule, far too high. This sort of step hasn't been checked against measurements on surfaces. With two or more ligands on the atom, one search alone can miss a far lower form. "], "members": [{"member": "AgCl(100)", "note": "One of its states wasn't found as a sound minimum, though it may have one."}, {"member": "CoCl₂(10-14)", "note": "[Co's share of the crystal] + 2 NH₃ → CoCl₂(NH₃)₂. In r²SCAN+rVV10 another spin of CoCl₂(NH₃)₂ lies within 0.3 eV, which the other methods didn't calculate and may prefer. It doesn't depend on the face.", "r²SCAN+rVV10": -0.05, "HSE06-D3(BJ)": 0.04, "rev-vdW-DF2": -0.15, "RPBE": -0.84, "ωB97M-V": 0.1}, {"member": "CoCl₂(10-14) with one added CoCl₂ unit", "note": "[Co's share of the crystal] + 2 NH₃ → CoCl₂(NH₃)₂. In r²SCAN+rVV10 another spin of CoCl₂(NH₃)₂ lies within 0.3 eV, which the other methods didn't calculate and may prefer. It doesn't depend on the face.", "r²SCAN+rVV10": -0.05, "HSE06-D3(BJ)": 0.04, "rev-vdW-DF2": -0.15, "RPBE": -0.84, "ωB97M-V": 0.1}, {"member": "CuBr(110)", "note": "[Cu's share of the crystal] + 2 NH₃ → CuBr(NH₃)₂. It doesn't depend on the face. Its own record lists a doubt.", "r²SCAN+rVV10": 0.24, "HSE06-D3(BJ)": 0.54, "rev-vdW-DF2": 0.12, "RPBE": -0.26, "ωB97M-V": 0.29}, {"member": "CuCl(110)", "note": "[Cu's share of the crystal] + 2 NH₃ → CuCl(NH₃)₂. It doesn't depend on the face. Its own record lists a doubt.", "r²SCAN+rVV10": 0.29, "HSE06-D3(BJ)": 0.49, "rev-vdW-DF2": 0.13, "RPBE": -0.25, "ωB97M-V": 0.29}, {"member": "CuCl₂(001)", "note": "[Cu's share of the crystal] + 2 NH₃ → CuCl₂(NH₃)₂. It doesn't depend on the face.", "r²SCAN+rVV10": -0.39, "HSE06-D3(BJ)": -0.25, "rev-vdW-DF2": -0.42, "RPBE": -0.96}, {"member": "FeCl₂(10-14)", "note": "[Fe's share of the crystal] + 2 NH₃ → FeCl₂(NH₃)₂. It doesn't depend on the face. Its own record lists a doubt.", "r²SCAN+rVV10": -0.02, "HSE06-D3(BJ)": 0.17, "rev-vdW-DF2": -0.05, "RPBE": -0.77}, {"member": "LaCl₃(10-10)", "note": "[La's share of the crystal] + 2 NH₃ → LaCl₃(NH₃)₂. It doesn't depend on the face.", "r²SCAN+rVV10": 1.19, "HSE06-D3(BJ)": 1.35, "rev-vdW-DF2": 1.02, "RPBE": -0.25, "ωB97M-V": 1.43}, {"member": "MgCl₂(10-14)", "note": "[Mg's share of the crystal] + 2 NH₃ → MgCl₂(NH₃)₂. It doesn't depend on the face.", "r²SCAN+rVV10": 0.26, "HSE06-D3(BJ)": 0.4, "rev-vdW-DF2": 0.2, "RPBE": -0.35, "ωB97M-V": 0.34}, {"member": "MnCl₂(10-14)", "note": "[Mn's share of the crystal] + 2 NH₃ → MnCl₂(NH₃)₂. It doesn't depend on the face.", "r²SCAN+rVV10": 0.26, "HSE06-D3(BJ)": 0.43, "rev-vdW-DF2": 0.08, "RPBE": -0.54, "ωB97M-V": 0.41}, {"member": "NiCl₂(10-14)", "note": "[Ni's share of the crystal] + 2 NH₃ → NiCl₂(NH₃)₂. In r²SCAN+rVV10 another spin of NiCl₂(NH₃)₂ lies within 0.3 eV, which the other methods didn't calculate and may prefer. The Ni ion's spin changes, on which methods differ much. It doesn't depend on the face.", "r²SCAN+rVV10": 0.13, "HSE06-D3(BJ)": 0.3, "rev-vdW-DF2": -0.57, "RPBE": -0.96, "ωB97M-V": 0.32}, {"member": "NiCl₂(10-14) with one added NiCl₂ unit", "note": "[Ni's share of the crystal] + 2 NH₃ → NiCl₂(NH₃)₂. In r²SCAN+rVV10 another spin of NiCl₂(NH₃)₂ lies within 0.3 eV, which the other methods didn't calculate and may prefer. The Ni ion's spin changes, on which methods differ much. It doesn't depend on the face.", "r²SCAN+rVV10": 0.13, "HSE06-D3(BJ)": 0.3, "rev-vdW-DF2": -0.57, "RPBE": -0.96, "ωB97M-V": 0.32}, {"member": "α-PdCl₂(110)", "note": "[Pd's share of the crystal] + 2 NH₃ → PdCl₂(NH₃)₂. It doesn't depend on the face.", "r²SCAN+rVV10": -0.8, "HSE06-D3(BJ)": -0.67, "rev-vdW-DF2": -0.85, "RPBE": -1.4}], "agreement": {"margin": 0.03, "all methods but RPBE": {"on_each_member's_sign": {"agree": 7, "disagree": 5}, "on_each_pair's_order": {"agree": 42, "disagree": 14, "too_close_to_tell": 10}}, "all methods": {"on_each_member's_sign": {"agree": 2, "disagree": 10}, "on_each_pair's_order": {"agree": 40, "disagree": 14, "too_close_to_tell": 12}}, "HSE06-D3(BJ) against r²SCAN+rVV10": {"on_each_member's_sign": {"agree": 9, "disagree": 2, "too_close_to_tell": 1}, "on_each_pair's_order": {"agree": 56, "disagree": 1, "too_close_to_tell": 9}, "mean_difference": 0.163, "mean_absolute_difference_as_percent_of_the_mean_size": 51.2, "mean_absolute_difference_in_changes_between_members_as_percent_of_their_mean_size": 12.2}, "rev-vdW-DF2 against r²SCAN+rVV10": {"on_each_member's_sign": {"agree": 9, "disagree": 2, "too_close_to_tell": 1}, "on_each_pair's_order": {"agree": 48, "disagree": 8, "too_close_to_tell": 10}, "mean_difference": -0.2, "mean_absolute_difference_as_percent_of_the_mean_size": 63.0, "mean_absolute_difference_in_changes_between_members_as_percent_of_their_mean_size": 46.3}, "ωB97M-V against r²SCAN+rVV10": {"on_each_member's_sign": {"agree": 7, "disagree": 2}, "on_each_pair's_order": {"agree": 22, "disagree": 0, "too_close_to_tell": 14}, "mean_difference": 0.133, "mean_absolute_difference_as_percent_of_the_mean_size": 46.2, "mean_absolute_difference_in_changes_between_members_as_percent_of_their_mean_size": 25.1}, "RPBE against r²SCAN+rVV10": {"on_each_member's_sign": {"agree": 4, "disagree": 7, "too_close_to_tell": 1}, "on_each_pair's_order": {"agree": 46, "disagree": 6, "too_close_to_tell": 14}, "mean_difference": -0.797, "mean_absolute_difference_as_percent_of_the_mean_size": 251.2, "mean_absolute_difference_in_changes_between_members_as_percent_of_their_mean_size": 63.1}}}]}